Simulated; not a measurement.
{"reaction": "WO2Cl2 + Al(CH3)3 → WO2(CH3)Cl + Al(CH3)2Cl", "what": "Exchange of ligands in the gas: Cl on W changes places with CH3 on the Al of Al(CH3)3.", "about": "One reaction of two uncharged molecules in the gas. The first is a precursor for atomic layer or chemical vapour deposition, a fragment of one or the product of its earlier exchanges, and the other a co-reactant, etchant, by-product or radical that it may meet. Such reactions run where doses overlap, and are only analogues of those on a surface. The reaction was listed by rule, so the same pair may react faster in another way, and its molecules may never have been made. Each is taken as a monomer, though some, such as BH3 and many of Al's, dimerise. Formulas show which atoms are joined, and no multiple bonds.", "method": {"program": "PySCF 2.15.1, in Gaussian basis sets with density fitting. Elements beyond Kr have scalar-relativistic core potentials, and lighter ones no relativity.", "search": "The learned potential OrbMol-v2 searched each molecule's shapes, conformers and spins. It sought the path from random guesses with the bonds half made, and by drawing the free molecules together, and followed each saddle down on both sides. Isomers of one complex are taken to interconvert freely.", "structures": "The lowest few forms of each molecule and the lowest path's saddles were relaxed in ωB97X-D3(BJ), in def2-TZVP with def2-SVP on C and H. So were that path's intermediates, and the reactants' complex and the deepest one where the potential binds them by over 34 kJ/mol, in one whole spin. That functional also gave the harmonic vibrations (by finite differences), the dipoles, the Mayer bond orders and the Hirshfeld charges, whose free atoms are spherical, spin-restricted Hartree–Fock ones.", "energies": "Single points on those structures in def2-TZVPD, with no counterpoise correction. ωB97M-V is the main method, and each molecule has the spin that is lowest in it. Open shells are unrestricted, and so is a singlet saddle, pair's complex or molecule with a partly filled d shell, where ωB97X-D3(BJ) finds that lower. Those states were tested for stability only in that functional, from which the others start. The d⁰ molecules of Cr, Ru and Os were tested too, unless a doubt says otherwise, but are taken as open shells only where all four functionals prefer that by 8 kJ/mol or more, since exact exchange favours it. Other singlet molecules are restricted and untested. r²SCAN has no exact exchange, and usually puts barriers too low. Spin–orbit coupling is left out, but for the levels of free O, OH and halogen atoms, which are from separate first-order PBE0 runs in our DFT code.", "CCSD(T)": "On restricted Hartree–Fock orbitals with a frozen core, in def2-TZVPP, plus MP2's change on going to def2-QZVPP. It isn't extrapolated to a complete basis. Transition metals' outer s and p shells, and the d shells of Ga to Br and In to I, are correlated in these valence bases with no counterpoise correction, which overbinds their saddles and complexes (by up to 26 kJ/mol, or 39%, in a few tests in MP2).", "thermal_terms": "Ideal gases at 1 bar, of rigid rotors with unscaled harmonic vibrations, each in one conformer. The entropy of modes under about 100 cm⁻¹ is damped by Grimme's formula. All the methods share these terms.", "rates": "Transition-state theory from the free reactants over each saddle, with Eckart's tunnelling. That is in series with their meeting, as hard spheres 5 Å across, and with the products' parting, by detailed balance with such a meeting (or for a single product, with its falling apart at kT/h). They're forward rates, in the limit of high pressure, with any complex in a steady state. An error of 10 kJ/mol changes one eightfold at 300 °C. The shared entropies' error can be tenfold too, and isn't in the spread."}, "known_errors": ["Against measurements on small molecules, ωB97M-V missed three of our five marks. Its reaction enthalpies are off by 7 kJ/mol on average (8%) in 27 cases with no transition metal, which passed, and by 20 (24%) in 14 with one, which missed. Its 16 rates of abstraction are off threefold on average, which passed. Its 12 other rates are off twentyfold, and their changes between like cases by 106%, which missed. The worst are its only two of transition metals: Ti(NMe2)4 with NH3 is ten million times too slow, for no known reason, and Fe(CO)4 with H2, which changes spin, 20,000 times too fast. Its 20 activation energies are off by 7 kJ/mol (42%), which missed. In that order CCSD(T), which lacks that Ti case, is off by 6%, 16%, elevenfold, eightfold and 21%. Four more cases have no calculated rate. Nearly all the rates are of silanes and germanes, and none is of Mo, W, Ru, Rh or Ir, nor of an exchange between centres, a silylation, an addition to an oxo or a transfer of O.", "In 47 random cases with a rate, most of them small, a separate search from other random starts gave one over ten times higher in 1 (2%), by 300,000 times, and over ten times lower in 2.", "DFT refines only the potential's lowest saddle for a stage, unless that fails. "], "molecules": {"WO2Cl2": {"spin": "singlet", "reacting_bonds": ["W–Cl 2.25 Å, order 1.09"], "charges_e": ["W +0.78"], "dipole_D": 1.84, "symmetry_number": 2}, "Al(CH3)3": {"spin": "singlet", "reacting_bonds": ["Al–C 1.96 Å, order 1.05"], "dipole_D": 0.01, "symmetry_number": 6}, "WO2(CH3)Cl": {"spin": "singlet", "reacting_bonds": ["W–C 2.10 Å, order 1.06"], "charges_e": ["W +0.79"], "dipole_D": 2.96, "symmetry_number": 1}, "Al(CH3)2Cl": {"spin": "singlet", "reacting_bonds": ["Al–Cl 2.11 Å, order 1.14"], "charges_e": ["Al +0.58"], "dipole_D": 2.18, "symmetry_number": 2}}, "reaction_enthalpy_at_298_K_kJ_mol": {"ωB97M-V": -57.6, "PW6B95-D3(BJ)": -53.6, "PBE0-D3(BJ)": -54.1, "r²SCAN-D4": -51.2, "CCSD(T)": -56.3, "range": "6.4 kJ/mol, 12% of their mean size", "signs": "agree"}, "of_which_zero_point_kJ_mol": 2.3, "reaction_entropy_at_298_K_J_mol_K": 10.4, "ωB97M-V_reaction_free_energy_at_1_bar_kJ_mol": {"100 °C": -61.8, "200 °C": -63.3, "300 °C": -64.9, "400 °C": -66.5}, "paths": [{"whole_spin": "singlet", "tries": 64, "path": "The lowest found. A lower one may exist.", "stages": [{"no_saddle_in_DFT": "On the potential the free reactants can fall together into the products' complex with no barrier. ωB97X-D3(BJ) single points at 21 places on that approach, from +3 to -195 kJ/mol over those molecules in their lowest spins, rise by 6 kJ/mol, so there may be a barrier of up to about that, but a search from their top found no saddle of this reaction."}], "lowest_complexes_found": [{"what": "the products' complex", "enthalpy_over_the_free_reactants_at_298_K_kJ_mol": {"ωB97M-V": -163.9, "PW6B95-D3(BJ)": -163.5, "PBE0-D3(BJ)": -161.3, "r²SCAN-D4": -159.5, "range": "4.4 kJ/mol, 3% of their mean size", "signs": "agree"}, "entropy_at_298_K_J_mol_K": -177.0, "parting": ["W–Cl 2.53 Å, order 0.55", "Al–C 4.45 Å, order 0.00"], "forming": ["W–C 2.11 Å, order 1.07", "Al–Cl 2.34 Å, order 0.54"], "other_bonds_between_the_two": ["O–Al 1.84 Å, order 0.69"], "charge_on_the_first_reactants_atoms_e": -0.07}, {"what": "the reactants' complex", "enthalpy_over_the_free_reactants_at_298_K_kJ_mol": {"ωB97M-V": -62.1, "PW6B95-D3(BJ)": -65.6, "PBE0-D3(BJ)": -63.7, "r²SCAN-D4": -63.4, "range": "3.5 kJ/mol, 5% of their mean size", "signs": "agree"}, "entropy_at_298_K_J_mol_K": -189.7, "parting": ["W–Cl 2.27 Å, order 1.14", "Al–C 2.10 Å, order 0.62"], "forming": ["W–C 2.51 Å, order 0.46", "Al–Cl 3.92 Å, order 0.00"], "other_bonds_between_the_two": ["O–Al 1.91 Å, order 0.53"], "charge_on_the_first_reactants_atoms_e": 0.05}]}], "rates": {"no_saddle": "The methods enter only by the reaction's free energy, so their agreement says nothing of the rate's error.", "°C": [100, 200, 300, 400], "log10_rate_constant_cm3_per_molecule_and_s": {"hard spheres": [-9.5, -9.5, -9.4, -9.4]}, "ωB97M-V_log10_chance_per_collision": [0.0, 0.0, 0.0, 0.0], "ωB97M-V_limited_at_300_°C_by": "the reactants' meeting, so this is only a ceiling, and the need to line up can make the real rate far lower"}, "doubts": ["Some of these results are doubtful; see the notes after them."], "notes_on_the_results": {"doubts": ["A stage of the singlet path has no saddle in DFT, and its rate takes that stage to be no bottleneck."]}, "run_times": ["search over shapes, conformers and spins, with the learned potential OrbMol-v2, 4 runs (5 to 13 atoms): 15 to 28 s each on 4 vCPUs (AMD EPYC, Intel Xeon).", "ωB97X-D3(BJ) relaxations and vibrations, and single points in four functionals, in PySCF, 2 runs (5 to 8 atoms): 180 to 191 s each on 8 vCPUs (AMD EPYC).", "ωB97X-D3(BJ) relaxations and vibrations, and single points in four functionals, in PySCF, 2 runs (10 to 13 atoms): 141 to 320 s each on 4 vCPUs (AMD EPYC).", "search for a reaction's path, with the learned potential OrbMol-v2 (18 atoms): 451 s on 16 vCPUs (AMD EPYC).", "ωB97X-D3(BJ) single points along a path, and a saddle search from its top, in PySCF (18 atoms): 5,588 s on 16 vCPUs (AMD EPYC).", "ωB97X-D3(BJ) relaxation of a complex, its vibrations, and single points in four functionals, in PySCF, 2 runs (18 atoms): 1,310 to 1,582 s each on 16 vCPUs (AMD EPYC).", "CCSD(T) in a triple-zeta basis, and MP2 in that and a quadruple-zeta one, in PySCF, 4 runs (5 to 13 atoms): 167 to 399 s each on 8 vCPUs (AMD EPYC, Intel Xeon)."]}